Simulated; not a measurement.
{"title": "Ordered monolayers of R–COOH (R = benzyl) on bare Pt(111)", "method": "Plane-wave PAW DFT in VASP 6.6.1, at 0 K with no vibrations. rev-vdW-DF2 relaxed the structures, and r²SCAN+rVV10, optB88-vdW and BEEF-vdW are single points on those. The three vdW-DFs use VASP's recommended PAW datasets at 500 eV, and r²SCAN+rVV10 harder ones at 600 eV. The single points have real-space projectors, a dipole correction and on a metal a finer mesh of k-points than the relaxations. Smearing is Gaussian, of 0.15 eV on a metal and otherwise 0.03, and energies are extrapolated to none. At each density, rigid molecules with extended chains were packed from random starts, the learned potential PET-MAD-S with D3 relaxed and varied the best of those, and DFT relaxed the lowest few. The free molecule is the lowest of up to four conformers, with its chain extended. Further searches started with a ring lying flat on the face, and at each density also with an upright molecule beside it. That one had to stay bound to the face.", "known_errors": "This kind of calculation missed our marks against measured monolayers, each of which was compared at its measured density, or else at the one with the lowest energy per molecule. For 33 layers the change of work function was off by 0.5 to 0.6 eV (69 to 87%, by the functional), mostly too negative, which is about as poor as guessing one value. Only 8 of those were measured from a clean face, and there rev-vdW-DF2 was off by 0.4 eV (56%). The tilts of 22 were off by 23° (109%), mostly too large. The thicknesses of 13 were off by 18%, and the densities of 18 by 19%, both mostly too small. The energies are unchecked. A second, harder search of 55 random layers found a packing over 0.1 eV lower for 3 of them, by up to 0.3 eV (16%). It moved their changes of work function, which depend strongly on the packing, by about 0.14 eV (12%) on average, and by up to 1.6 eV. Finer k-points moved 16 layers' energies by at most 0.02 eV (0.3% on average). The layer is a perfect crystal with at most three molecules in its cell, on a flat face. So small a cell can space the heads unevenly, which overstates a layer's crowding. A real layer has disordered chains, domains and pinholes, and may rebuild the face, as thiolates do on Cu, Ag and Au by binding adatoms. The search started from the stated form of the head, with acidic protons free to move, so another form may be lower. No barrier to forming the layer, or to its falling apart, was calculated. The energies leave out the entropy that a gas loses on binding, and any solvent, so they don't by themselves say which density forms. ", "face": {"name": "bare Pt(111)", "made": "The slab was cut from the bulk crystal, with 4 atomic layers. The lowest 2 are held at the bulk's places. It keeps the lattice constants of r²SCAN+rVV10, and was relaxed again in each layer's own cell."}, "molecule": {"formula": "C₈H₈O₂", "smiles": "OC(=O)Cc1ccccc1", "R": "benzyl"}, "equation": "R–COOH → RCOO* + ½ H₂", "notation": "* marks what is on the face, and a negative energy is downhill from the clean face and the gas. A tilt is from the face's normal, and the thickness runs from the clean face's highest atom to each molecule's highest, both other than H, and is averaged over the cell's molecules. The change of work function is that of the vacuum level over the face, against that under the slab.", "layers": [{"molecules_per_nm²": 5.0, "area_per_molecule_Å²": 20.0, "molecules_in_the_cell": 2, "k_points": "6×8", "energy_of_the_equation_per_molecule_eV": {"rev-vdW-DF2": -0.53, "r²SCAN+rVV10": -0.75, "optB88-vdW": -0.77, "BEEF-vdW": 0.09}, "energy_per_area_in_rev-vdW-DF2_eV_per_nm²": -2.7, "change_of_work_function_eV": {"rev-vdW-DF2": -1.96, "r²SCAN+rVV10": -1.94, "optB88-vdW": -1.9, "BEEF-vdW": -1.77}, "work_function_of_the_clean_slab_eV": {"rev-vdW-DF2": 5.99, "r²SCAN+rVV10": 5.84, "optB88-vdW": 6.0, "BEEF-vdW": 5.92}, "tilt_of_each_tail_degrees": [36, 41], "thickness_Å": 7.6, "each_molecule's_bonds_to_the_face_Å": ["O–Pt 2.11, O–Pt 2.14", "O–Pt 2.11, O–Pt 2.13"], "packings_relaxed_with_the_potential": 80, "DFT's_other_packings_above_it_eV_per_molecule": [0.01, 0.04]}, {"molecules_per_nm²": 4.28, "area_per_molecule_Å²": 23.4, "molecules_in_the_cell": 2, "k_points": "7×7", "energy_of_the_equation_per_molecule_eV": {"rev-vdW-DF2": -0.68, "r²SCAN+rVV10": -0.9, "optB88-vdW": -0.89, "BEEF-vdW": 0.03}, "energy_per_area_in_rev-vdW-DF2_eV_per_nm²": -2.9, "change_of_work_function_eV": {"rev-vdW-DF2": -1.75, "r²SCAN+rVV10": -1.73, "optB88-vdW": -1.68, "BEEF-vdW": -1.58}, "work_function_of_the_clean_slab_eV": {"rev-vdW-DF2": 5.98, "r²SCAN+rVV10": 5.83, "optB88-vdW": 5.98, "BEEF-vdW": 5.92}, "tilt_of_each_tail_degrees": [62, 69], "thickness_Å": 6.8, "each_molecule's_bonds_to_the_face_Å": ["O–Pt 2.08, O–Pt 2.12", "O–Pt 2.12, O–Pt 2.13"], "packings_relaxed_with_the_potential": 80, "DFT's_other_packings_above_it_eV_per_molecule": [0.04, 0.11]}, {"molecules_per_nm²": 3.75, "area_per_molecule_Å²": 26.7, "molecules_in_the_cell": 1, "k_points": "8×9", "energy_of_the_equation_per_molecule_eV": {"rev-vdW-DF2": -0.85, "r²SCAN+rVV10": -1.06, "optB88-vdW": -1.07, "BEEF-vdW": -0.3}, "energy_per_area_in_rev-vdW-DF2_eV_per_nm²": -3.2, "change_of_work_function_eV": {"rev-vdW-DF2": -1.68, "r²SCAN+rVV10": -1.68, "optB88-vdW": -1.63, "BEEF-vdW": -1.51}, "work_function_of_the_clean_slab_eV": {"rev-vdW-DF2": 5.99, "r²SCAN+rVV10": 5.85, "optB88-vdW": 6.0, "BEEF-vdW": 5.92}, "tilt_of_each_tail_degrees": [70], "thickness_Å": 6.5, "each_molecule's_bonds_to_the_face_Å": ["O–Pt 2.11, O–Pt 2.12"], "packings_relaxed_with_the_potential": 72, "DFT's_other_packings_above_it_eV_per_molecule": [0.11, 0.12]}], "between_the_densities": {"molecules_per_nm²_with_the_lowest_energy_per_molecule": {"rev-vdW-DF2": 3.75, "r²SCAN+rVV10": 3.75, "optB88-vdW": 3.75, "BEEF-vdW": 3.75}, "one_density_is_within_0.05_eV_of_the_lowest_in_every_method": true, "energy_of_each_added_molecule_eV": {"from 3.75 to 4.28 per nm²": {"rev-vdW-DF2": 0.5, "r²SCAN+rVV10": 0.2, "optB88-vdW": 0.3, "BEEF-vdW": 2.4}, "from 4.28 to 5.00 per nm²": {"rev-vdW-DF2": 0.3, "r²SCAN+rVV10": 0.2, "optB88-vdW": 0.0, "BEEF-vdW": 0.4}}, "note": "An added molecule's energy is a small difference between two layers, which magnifies their errors several times."}, "structure_of_one_layer": {"molecules_per_nm²": 3.75, "cell_Å": [[-5.551, 0.0, 0.0], [0.0, -4.807, 0.0], [0.0, 0.0, 36.0]], "atoms_Å": ["Pt -2.78 -3.21 1.00 held", "Pt -1.39 -4.01 3.27 held", "Pt 0.00 -0.02 5.54", "Pt -4.12 -0.88 7.81", "Pt 0.00 -3.21 1.00 held", "Pt -4.16 -4.01 3.27 held", "Pt -2.76 -0.04 5.53", "Pt -1.37 -0.89 7.90", "Pt -1.39 -0.80 1.00 held", "Pt 0.00 -1.60 3.27 held", "Pt -4.17 -2.45 5.55", "Pt -2.77 -3.28 7.82", "Pt -4.16 -0.80 1.00 held", "Pt -2.78 -1.60 3.27 held", "Pt -1.37 -2.41 5.59", "Pt 0.04 -3.29 7.90", "O -1.31 -5.43 9.99", "C -0.72 -4.45 10.56", "O -0.08 -3.50 10.01", "C -0.82 -4.40 12.07", "C -1.81 -3.37 12.56", "C -1.69 -2.88 13.87", "C -2.60 -1.96 14.37", "C -3.65 -1.50 13.57", "C -3.77 -1.98 12.26", "C -2.86 -2.91 11.76", "H 0.18 -4.17 12.46", "H -1.11 -5.40 12.43", "H -0.86 -3.22 14.50", "H -2.50 -1.58 15.39", "H -4.36 -0.77 13.96", "H -4.58 -1.64 11.61", "H -2.97 -3.27 10.73"]}, "run_times": ["rev-vdW-DF2 relaxation of a molecule in VASP, with the learned potential PET-MAD-S choosing the steps, 2 runs (18 atoms): 328 to 359 s each on 32 vCPUs (AMD EPYC).", "single points of a molecule in VASP, in rev-vdW-DF2, optB88-vdW, BEEF-vdW (18 atoms): 261 s on 32 vCPUs (Intel Xeon).", "single points of a molecule in VASP, in r²SCAN+rVV10 (18 atoms): 386 s on 32 vCPUs (AMD EPYC).", "rev-vdW-DF2 relaxation of a molecule in VASP, with the learned potential PET-MAD-S choosing the steps (2 atoms): 160 s on 8 vCPUs (AMD EPYC).", "single points of a molecule in VASP, in rev-vdW-DF2, optB88-vdW, BEEF-vdW (2 atoms): 206 s on 8 vCPUs (AMD EPYC).", "single points of a molecule in VASP, in r²SCAN+rVV10 (2 atoms): 183 s on 8 vCPUs (AMD EPYC).", "search over packings with the learned potential PET-MAD-S and D3, 5 runs (58 to 66 atoms): 463 to 821 s each on 32 vCPUs (AMD EPYC, Intel Xeon).", "rev-vdW-DF2 relaxation in VASP, with the learned potential PET-MAD-S choosing the steps, 6 runs (58 to 62 atoms): 1,028 to 2,389 s each on 32 vCPUs (AMD EPYC, Intel Xeon).", "rev-vdW-DF2 relaxation in VASP, with the learned potential PET-MAD-S choosing the steps, 11 runs (16 to 33 atoms): 488 to 3,145 s each on 16 vCPUs (AMD EPYC, Intel Xeon).", "single points in VASP, in rev-vdW-DF2, optB88-vdW, BEEF-vdW, 4 runs (58 to 62 atoms): 2,383 to 6,555 s each on 32 vCPUs (AMD EPYC).", "single points in VASP, in rev-vdW-DF2, optB88-vdW, BEEF-vdW, 6 runs (16 to 33 atoms): 1,711 to 5,466 s each on 16 vCPUs (AMD EPYC, Intel Xeon).", "single points in VASP, in r²SCAN+rVV10, 6 runs (16 to 62 atoms): 1,863 to 10,607 s each on 32 vCPUs (AMD EPYC, Intel Xeon).", "single points in VASP, in rev-vdW-DF2, with spin, 2 runs (58 to 62 atoms): 540 to 1,546 s each on 32 vCPUs (AMD EPYC, Intel Xeon).", "search over packings with the learned potential PET-MAD-S and D3, 2 runs (33 atoms): 222 to 236 s each on 16 vCPUs (AMD EPYC, Intel Xeon).", "single points in VASP, in rev-vdW-DF2, with spin (33 atoms): 821 s on 16 vCPUs (AMD EPYC)."]}